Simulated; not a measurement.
{"material": "Pm-3m YAg(110) on Cmcm BaPdS₂(110)", "family": "metals on semiconductors and insulators", "design": {"substrate": "BaPdS2", "film": "YAg", "fit": 1}, "method": "One abrupt interface between two stoichiometric slabs in vacuum, at 0 K, with the film strained to the substrate. Indices are on the axes of each space group's standard setting. Each crystal was relaxed beforehand in r²SCAN+rVV10 in VASP. The learned potential PET-MAD ranked its faces and endings, and with D3 chose the arrangement, and but for magnetic metals and some other magnets set the film's thinning and inner displacements and each slab's far face, which DFT holds as they are. r²SCAN+rVV10 in our DFT code (PAW, 480 eV, dipole correction) relaxed up to 6 Å on each side of the interface, and the same atoms of each slab alone, for up to three pairs of endings. The values are those of the pair with the highest work of separation less the cost of its two cuts, which is the potential's less what the bare slabs gain in DFT. Band edges are those of the unstrained bulk crystals in HSE06, plus any spin–orbit shift from r²SCAN in VASP, lined up by the atoms' potentials in each slab's middle, and followed to the interface along any field there.", "check_against_measurements": {"summary": "The barriers were compared with published measurements on 249 pairs, whatever face was measured and with a pair's two barriers related by its measured gap, and were 0.45 eV off for electrons and 0.53 for holes (root mean square), with the largest misses on wide gaps. Their differences between two substrates under one metal beat predicting none, though for electrons only narrowly without the gaps of over 5 eV, but those between two metals on one substrate didn't: they were 0.44 eV off against 0.38, though 70% of those measured at 0.2 eV or more had the right sign. The works were compared with those of 62 pairs, mostly from liquid drops on ceramics or glass and then raised by 28% (the median by which the solid metals' calculated surface energies exceed their liquids' measured surface tensions), and were 0.76 J/m² too high on average, most of all on nitrides, SiC and diamond, and their differences were worse than predicting none (1.04 against 0.54 J/m²). The dipole is unchecked. Where two metals' barriers were calculated to differ by 0.65 eV or more, the measured difference was typically a third of that, so a ranking of metals is the calculation's, and may not hold in real contacts. The 25 electron barriers that were calculated at 0.6 eV or less, with 1.5 eV or more for holes, were 0.5 eV too low on average. About a fifth of the library was added after this comparison: most of its magnets, ordered alloys and semimetals, every crystal of over 24 atoms, and those with Pr, Nd or a noble gas. Eleven electron barriers with those metals, seven of them Cr's, were then 0.77 eV off, or 0.43 without Cr on BN, which was 2.2 eV too low. Three more were stopped unfinished.", "properties": {"electron barrier": {"bar": "missed, with an error in a change of substrate of 0.63 eV, against a bar of 0.40 and 1.31 for predicting no change", "least_change_taken_as_resolved": "0.65 eV"}, "hole barrier": {"bar": "missed, with an error in a change of substrate of 0.80 eV, against a bar of 0.40 and 1.71 for predicting no change", "least_change_taken_as_resolved": "0.8 eV"}}, "failed": {"a barrier's change between two metals on one substrate": "an error of 0.44 eV, against a bar of 0.40 and 0.38 for predicting no change", "work of separation": "an error in a change of 1.04 J/m², against a bar of 0.45 and 0.54 for predicting no change"}}, "known_limit": "Against measurements of liquid metals on crystals with a gap, this method's works of separation did worse than predicting no change. They are those of ideal, clean faces, and can be many times the measured ones, above all on diamond, SiC and nitrides.", "warnings": ["Nothing tests how far the two crystals would react in time, or whether this interface could be grown. Other faces, endings or oxygen contents can give very different values."], "caution": "Some of these results are doubtful; see the notes after them.", "substrate": {"formula": "BaPdS2", "space_group": "Cmcm", "lattice_lengths_A": [6.777, 10.667, 5.605], "face": "(110)", "cells_in_the_ending": 1, "outer_planes_before_relaxing": "BaS, S at 1.2 Å, Pd₂ at 2.0 Å, S at 2.8 Å", "on_the_relaxed_bare_face": "each element's outermost atom lies at a depth of 0.0 Å for S, 0.2 Å for Ba and 1.9 Å for Pd", "hse06_gap_eV": 1.2, "r2scan_rvv10_gap_without_spin_orbit_coupling_eV": 0.33, "spin_orbit_coupling_included": true, "bare_ionisation_energy_eV": 4.14, "bare_electron_affinity_eV": 2.94}, "film": {"formula": "YAg", "space_group": "Pm-3m", "lattice_lengths_A": [3.61, 3.61, 3.61], "face": "(110)", "cells_in_the_ending": 1, "outer_planes_before_relaxing": "YAg, YAg at 2.6 Å", "on_the_relaxed_bare_face": "each element's outermost atom lies at a depth of 0.0 Å for Y and 0.3 Å for Ag", "note": "The lattice lengths are the unstrained crystal's, and the bare levels the strained film's.", "bare_work_function_eV": 3.49}, "fit": "6 cells of YAg(110) on 3 of BaPdS₂(110), with [1-11] along [1-10], in 106.2 Å² and 156 atoms; the film is strained by +1.1% and −4.9% in the plane and +2.0% along its normal", "values": {"electron_barrier_eV": -0.09, "hole_barrier_eV": 1.3, "work_of_separation_J_per_m2": 2.25, "shortest_distance_across_A": 2.45, "interface_dipole_eV": 0.65}, "standard_errors": {"electron_barrier_eV": 0.2, "hole_barrier_eV": 0.2, "interface_dipole_eV": 0.2}, "definitions": {"electron_barrier_eV": "The substrate's conduction edge less the Fermi level.", "hole_barrier_eV": "The Fermi level less the substrate's valence edge.", "work_of_separation_J_per_m2": "The energy to part the interface into two relaxed slabs, with the film still strained.", "shortest_distance_across_A": "The shortest distance between an atom of the substrate and one of the film.", "interface_dipole_eV": "How far joining raises the film's levels against the substrate's, from where a common vacuum level puts them.", "standard_errors": "Rough allowances for tied endings, a field in a slab, charge in r²SCAN's bands or a semimetal's gap on the k-mesh. They aren't statistical, and leave out the method's own error."}, "search": ["the learned potential PET-MAD, with D3's dispersion, relaxed 32 placings, and has a work of separation of 2.20 J/m² for this one", "BaPdS₂ ends, before relaxing and in one cell of its face, in BaS, S at 1.2 Å, Pd₂ at 2.0 Å, S at 2.8 Å", "YAg ends, before relaxing and in one cell of its face, in YAg, YAg at 2.6 Å"], "other_endings": [], "bonding": "shortest distance across 2.45 Å (Ag–S, the film's atom first); contacts within 1.17 times their covalent radii and 0.7 Å of both atoms' shortest: Ag–S 1.9 per nm² at 2.45–2.46 Å, Y–S 13.2 per nm² at 2.55–3.22 Å, Ag–Pd 0.9 per nm² at 2.68 Å, Y–Pd 6.6 per nm² at 2.71–3.03 Å, Ag–Ba 1.9 per nm² at 3.45–3.67 Å", "structure": {"cell_A": [[0.0, 6.319, 0.0], [-16.814, 0.0, 0.0], [0.0, 0.0, 48.0]], "symbols": "Ba S S Pd Pd S S Ba Ba S S Pd Pd S S Ba Ba S S Pd Pd S S Ba Ba S S Pd Pd S S Ba Ba S S Pd Pd S S Ba Ba S S Pd Pd S S Ba Ba S S Pd Pd S S Ba Ba S S Pd Pd S S Ba Ba S S Pd Pd S S Ba Ba S S Pd Pd S S Ba Ba S S Pd Pd S S Ba Ba S S Pd Pd S S Ba Y Ag Y Ag Y Ag Y Ag Y Ag Y Ag Y Ag Y Ag Y Ag Y Ag Y Ag Y Ag Y Ag Y Ag Y Ag Y Ag Y Ag Y Ag Y Ag Y Ag Y Ag Y Ag Y Ag Y Ag Y Ag Y Ag Y Ag Y Ag Y Ag Y Ag", "substrate_atoms": 96, "positions_from_the_learned_potential_A": [[-7.0, 1.13, 7.22], [-7.01, 4.35, 7.01], [-9.81, 6.27, 8.04], [-8.41, 4.51, 8.89], [-11.2, 4.5, 8.89], [-7.0, 2.8, 9.76], [-9.81, 4.59, 10.84], [-9.81, 1.38, 10.94], [-7.01, 4.12, 12.65], [-7.01, 0.94, 12.74], [-9.81, 2.68, 13.84], [-8.41, 0.95, 14.64], [-11.21, 0.95, 14.64], [-7.01, 5.54, 15.45], [-9.81, 0.96, 16.55], [-9.81, 4.1, 16.64], [-7.01, 0.49, 18.37], [-7.01, 3.63, 18.46], [-9.81, 5.36, 19.56], [-8.41, 3.63, 20.37], [-11.21, 3.63, 20.37], [-7.01, 1.9, 21.17], [-9.81, 3.64, 22.27], [-9.81, 0.46, 22.36], [-7.03, 3.39, 23.92], [-6.28, 0.42, 24.83], [-10.24, 1.71, 25.13], [-8.24, 0.64, 26.1], [-11.46, 6.27, 26.25], [-6.52, 4.08, 27.97], [-9.77, 0.07, 28.0], [-9.63, 3.29, 27.61], [-1.4, 1.13, 7.22], [-1.4, 4.35, 7.01], [-4.2, 6.27, 8.04], [-2.81, 4.51, 8.89], [-5.59, 4.5, 8.89], [-1.4, 2.8, 9.76], [-4.2, 4.59, 10.84], [-4.2, 1.38, 10.94], [-1.4, 4.12, 12.65], [-1.4, 0.94, 12.74], [-4.2, 2.68, 13.84], [-2.8, 0.95, 14.64], [-5.6, 0.95, 14.64], [-1.4, 5.54, 15.45], [-4.2, 0.96, 16.55], [-4.2, 4.1, 16.64], [-1.4, 0.49, 18.37], [-1.4, 3.63, 18.46], [-4.2, 5.36, 19.56], [-2.8, 3.63, 20.37], [-5.6, 3.63, 20.37], [-1.4, 1.9, 21.17], [-4.2, 3.64, 22.27], [-4.2, 0.46, 22.36], [-1.33, 3.26, 23.84], [-1.38, 6.26, 24.26], [-3.19, 2.69, 26.28], [-0.96, 1.35, 26.39], [-5.83, 2.06, 26.76], [-1.39, 5.99, 28.33], [-4.56, 1.19, 28.91], [-3.75, 5.7, 26.39], [-12.61, 1.13, 7.22], [-12.61, 4.35, 7.01], [-15.41, 6.27, 8.04], [-14.02, 4.51, 8.89], [-16.8, 4.5, 8.89], [-12.61, 2.8, 9.76], [-15.41, 4.59, 10.84], [-15.41, 1.38, 10.94], [-12.61, 4.12, 12.65], [-12.61, 0.94, 12.74], [-15.41, 2.68, 13.84], [-14.01, 0.95, 14.64], [0.0, 0.95, 14.64], [-12.61, 5.54, 15.45], [-15.41, 0.96, 16.55], [-15.41, 4.1, 16.64], [-12.61, 0.49, 18.37], [-12.61, 3.63, 18.46], [-15.41, 5.36, 19.56], [-14.01, 3.63, 20.37], [0.0, 3.63, 20.37], [-12.61, 1.9, 21.17], [-15.41, 3.64, 22.27], [-15.41, 0.46, 22.36], [-12.66, 3.23, 24.01], [-12.96, 6.31, 24.41], [-15.67, 2.47, 25.84], [-13.48, 1.91, 26.95], [-16.08, 2.92, 28.19], [-12.51, 4.21, 27.25], [-14.34, 0.54, 28.93], [-15.39, 5.56, 26.27], [-2.76, 0.36, 40.99], [-2.76, 3.52, 40.74], [-1.35, 2.46, 38.33], [-4.16, 1.41, 38.46], [-2.75, 0.36, 35.76], [-2.75, 3.52, 35.76], [-1.49, 2.43, 32.9], [-4.34, 1.49, 33.28], [-2.02, 2.32, 28.67], [-2.58, 4.52, 30.8], [-5.56, 2.47, 40.99], [-5.56, 5.63, 40.74], [-4.15, 4.57, 38.33], [-6.96, 3.52, 38.46], [-5.56, 2.47, 35.76], [-5.56, 5.62, 35.76], [-4.12, 4.64, 33.35], [-6.85, 3.3, 33.18], [-5.49, 3.23, 30.29], [-4.78, 6.22, 30.98], [-11.16, 0.36, 40.99], [-11.16, 3.52, 40.74], [-9.76, 2.46, 38.33], [-12.56, 1.41, 38.46], [-11.16, 0.36, 35.76], [-11.16, 3.52, 35.76], [-9.69, 2.45, 33.33], [-12.37, 1.19, 33.07], [-10.71, 0.29, 30.44], [-10.9, 3.5, 30.9], [-8.36, 4.58, 40.99], [-8.36, 1.42, 40.74], [-6.96, 0.36, 38.33], [-9.76, 5.63, 38.46], [-8.36, 4.57, 35.76], [-8.36, 1.41, 35.76], [-7.1, 0.12, 32.78], [-9.93, 5.57, 33.25], [-7.09, 0.22, 28.58], [-8.29, 2.22, 30.8], [-13.97, 2.47, 40.99], [-13.97, 5.63, 40.74], [-12.56, 4.57, 38.33], [-15.37, 3.52, 38.46], [-13.96, 2.47, 35.76], [-13.96, 5.62, 35.76], [-12.65, 4.31, 33.21], [-15.57, 3.83, 32.99], [-13.58, 3.11, 29.46], [-13.57, 5.87, 31.05], [-16.77, 4.58, 40.99], [-16.77, 1.42, 40.74], [-15.36, 0.36, 38.33], [-1.35, 5.63, 38.46], [-16.76, 4.57, 35.76], [-16.76, 1.41, 35.76], [-15.29, 0.62, 33.24], [-1.2, 5.61, 33.13], [-16.45, 5.29, 30.07], [-16.32, 2.18, 30.77]], "relaxed_positions_A": [[-7.0, 1.13, 7.22], [-7.01, 4.35, 7.01], [-9.81, 6.27, 8.04], [-8.41, 4.51, 8.89], [-11.2, 4.5, 8.89], [-7.0, 2.8, 9.76], [-9.81, 4.59, 10.84], [-9.81, 1.38, 10.94], [-7.01, 4.12, 12.65], [-7.01, 0.94, 12.74], [-9.81, 2.68, 13.84], [-8.41, 0.95, 14.64], [-11.21, 0.95, 14.64], [-7.01, 5.54, 15.45], [-9.81, 0.96, 16.55], [-9.81, 4.1, 16.64], [-7.01, 0.49, 18.37], [-7.01, 3.63, 18.46], [-9.81, 5.36, 19.56], [-8.41, 3.63, 20.37], [-11.21, 3.63, 20.37], [-7.01, 1.9, 21.17], [-9.81, 3.64, 22.27], [-9.81, 0.46, 22.36], [-6.98, 3.58, 23.86], [-6.07, 0.32, 24.93], [-10.38, 1.65, 25.2], [-8.2, 0.99, 25.3], [-11.49, 6.22, 26.28], [-6.56, 4.1, 27.88], [-9.84, 0.05, 28.07], [-9.69, 3.26, 27.65], [-1.4, 1.13, 7.22], [-1.4, 4.35, 7.01], [-4.2, 6.27, 8.04], [-2.81, 4.51, 8.89], [-5.59, 4.5, 8.89], [-1.4, 2.8, 9.76], [-4.2, 4.59, 10.84], [-4.2, 1.38, 10.94], [-1.4, 4.12, 12.65], [-1.4, 0.94, 12.74], [-4.2, 2.68, 13.84], [-2.8, 0.95, 14.64], [-5.6, 0.95, 14.64], [-1.4, 5.54, 15.45], [-4.2, 0.96, 16.55], [-4.2, 4.1, 16.64], [-1.4, 0.49, 18.37], [-1.4, 3.63, 18.46], [-4.2, 5.36, 19.56], [-2.8, 3.63, 20.37], [-5.6, 3.63, 20.37], [-1.4, 1.9, 21.17], [-4.2, 3.64, 22.27], [-4.2, 0.46, 22.36], [-1.28, 3.22, 23.9], [-1.32, 6.26, 24.29], [-3.15, 2.7, 26.33], [-0.87, 1.37, 26.48], [-5.82, 2.27, 26.51], [-1.43, 5.99, 28.42], [-4.65, 1.16, 28.88], [-3.61, 5.7, 26.41], [-12.61, 1.13, 7.22], [-12.61, 4.35, 7.01], [-15.41, 6.27, 8.04], [-14.02, 4.51, 8.89], [-16.8, 4.5, 8.89], [-12.61, 2.8, 9.76], [-15.41, 4.59, 10.84], [-15.41, 1.38, 10.94], [-12.61, 4.12, 12.65], [-12.61, 0.94, 12.74], [-15.41, 2.68, 13.84], [-14.01, 0.95, 14.64], [0.0, 0.95, 14.64], [-12.61, 5.54, 15.45], [-15.41, 0.96, 16.55], [-15.41, 4.1, 16.64], [-12.61, 0.49, 18.37], [-12.61, 3.63, 18.46], [-15.41, 5.36, 19.56], [-14.01, 3.63, 20.37], [0.0, 3.63, 20.37], [-12.61, 1.9, 21.17], [-15.41, 3.64, 22.27], [-15.41, 0.46, 22.36], [-12.77, 3.16, 24.1], [-12.96, 6.22, 24.39], [-15.61, 2.48, 25.86], [-13.46, 1.93, 27.17], [-16.1, 2.93, 28.23], [-12.55, 4.25, 27.36], [-14.39, 0.55, 29.03], [-15.36, 5.59, 26.34], [-2.77, 0.33, 41.0], [-2.77, 3.48, 40.75], [-1.36, 2.43, 38.34], [-4.17, 1.38, 38.47], [-2.76, 0.32, 35.77], [-2.76, 3.48, 35.77], [-1.46, 2.44, 32.91], [-4.34, 1.45, 33.25], [-2.06, 2.31, 28.72], [-2.64, 4.58, 30.76], [-5.57, 2.43, 41.0], [-5.57, 5.59, 40.75], [-4.16, 4.53, 38.34], [-6.97, 3.48, 38.47], [-5.56, 2.43, 35.77], [-5.56, 5.59, 35.77], [-4.14, 4.6, 33.3], [-6.83, 3.21, 33.19], [-5.63, 3.19, 30.22], [-4.95, 6.16, 30.92], [-11.17, 0.33, 41.0], [-11.17, 3.48, 40.75], [-9.77, 2.43, 38.34], [-12.57, 1.38, 38.47], [-11.17, 0.32, 35.77], [-11.17, 3.48, 35.77], [-9.68, 2.45, 33.29], [-12.39, 1.19, 33.13], [-10.83, 0.27, 30.47], [-10.83, 3.49, 30.9], [-8.37, 4.54, 41.0], [-8.37, 1.38, 40.75], [-6.97, 0.32, 38.34], [-9.77, 5.59, 38.47], [-8.37, 4.53, 35.77], [-8.37, 1.38, 35.77], [-7.12, 0.06, 32.89], [-9.95, 5.59, 33.25], [-7.14, 0.32, 27.97], [-8.27, 1.93, 30.75], [-13.97, 2.43, 41.0], [-13.97, 5.59, 40.75], [-12.57, 4.53, 38.34], [-15.37, 3.48, 38.47], [-13.97, 2.43, 35.77], [-13.97, 5.59, 35.77], [-12.62, 4.29, 33.24], [-15.55, 3.83, 32.95], [-13.58, 3.16, 29.58], [-13.63, 5.85, 31.13], [-16.78, 4.54, 41.0], [-16.78, 1.38, 40.75], [-15.37, 0.32, 38.34], [-1.36, 5.59, 38.47], [-16.77, 4.53, 35.77], [-16.77, 1.38, 35.77], [-15.3, 0.57, 33.28], [-1.22, 5.6, 33.14], [-16.47, 5.29, 30.11], [-16.31, 2.09, 30.77]], "largest_force_eV_per_A": 0.047}, "notes_on_the_results": {"warnings": ["The Fermi level has reached r²SCAN's own conduction band, whose carriers hold it back, so the barriers are less sure. The edges are read just behind the relaxed atoms.", "A negative barrier's size isn't reliable, since the edges were corrected after the charge had settled, and the k-mesh misses the band's extremum. It means that there is little or no barrier, and that the other is about the gap.", "The joined cell has rearranged, moving an atom of Pd in BaPdS₂ by 3.7 Å and an atom of Y in YAg by 3.6 Å, and another search could end elsewhere.", "The crystals have begun to react or mix, and the values include that. These atoms have lost at least half of their shortest bonds to their own crystal, and are bonded to the other: 1 Pd of BaPdS₂ (from S to Y), 3 S of BaPdS₂ (from Pd to Y), 1 S of BaPdS₂ (from Pd to Ag), 1 Pd of BaPdS₂ (from S to Ag) and 3 Y of YAg (from Ag to S)."]}, "run_times": ["structure search with the learned potential PET-MAD and D3 (156 atoms): 451 s on 16 vCPUs (AMD EPYC).", "r²SCAN+rVV10 potentials and edges of a bulk crystal in our DFT code (8 atoms): 9 s on 16 vCPUs (Intel Xeon).", "HSE06 band edges of a bulk crystal in our DFT code (8 atoms): 12 s on 16 vCPUs (AMD EPYC).", "r²SCAN+rVV10 relaxation of a slab in our DFT code, 3 runs (60 to 156 atoms): 97 to 1,164 s each on 16 vCPUs (AMD EPYC, Intel Xeon).", "r²SCAN+rVV10 single point of a slab in our DFT code (156 atoms): 306 s on 60 vCPUs (Intel Xeon).", "r²SCAN+rVV10 single point of a slab in our DFT code, 2 runs (60 to 96 atoms): 70 to 102 s each on 16 vCPUs (AMD EPYC, Intel Xeon)."]}